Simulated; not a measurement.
{"formula": "IrVTe4", "space_group": "Pmn2_1", "property": "orbital make-up of the electronic states", "method": {"name": "r²SCAN+rVV10, with Löwdin's projections of the states", "program": "our DFT code", "known_error": "In our tests on 61 crystals, our DFT code and VASP agreed within 0.05 eV on a centre and 1 point on a share nine times in ten, but another choice of orbitals often changes a share by 10 to 60% of itself, and typically moves a centre by 0.1 eV, or by 0.3 for an early metal's d and 0.7 for a metal's p."}, "notes": ["Our DFT code projects the states on free atoms' orbitals, made orthogonal by Löwdin's method, and our own script averages over energy, so counts and shares are approximate.", "A shell's centre is the mean energy of the middle 80% of its filled states, over all its element's atoms, and its marks are the means around their 10% and 90% points. Its count includes its share of the bonds, so a formally empty shell has one too.", "Energies are from the Fermi level, and states are counted down to −12 eV, or −17 for V 3d, Te 5s and Te 5p. A shell may have gaps between its marks, so its centre is a mean and needn't be a level. Weight in a distant band can pull a mark far out, and the centre too.", "Densities of states are of both spins, and are converged to about 5%, except beside narrow peaks and in dips. Those at the Fermi level are averaged over about 0.1 eV, so beside a steep edge they take in its tail.", "The rest of the states lies in shells that aren't named, such as most elements' outer s, or in no orbital, as between the atoms. Most metals' empty p shells aren't projected on, so their neighbours' counts and shares take in part of that weight.", "These states are calculated without spin–orbit coupling, which would split Ir 5d and Te 5p.", "The remaining notes are on the crystal's structure and ground state.", "r²SCAN+rVV10 can give a metal moments that are too large, or that the real one lacks, and can choose the wrong order."], "caution": "The crystal's structure or ground state is in some doubt; see the notes after the results.", "structure": {"cell": {"a": 3.832, "b": 12.487, "c": 12.792}, "sites": [["Ir", "2a", 0, 0.0357, 0], ["Ir", "2a", 0, 0.2507, 0.4951], ["V", "2a", 0, 0.5494, 0.0062], ["V", "2a", 0, 0.7627, 0.493], ["Te", "2a", 0, 0.0622, 0.3939], ["Te", "2a", 0, 0.1876, 0.8555], ["Te", "2a", 0, 0.3493, 0.1063], ["Te", "2a", 0, 0.3996, 0.6434], ["Te", "2a", 0, 0.5622, 0.3957], ["Te", "2a", 0, 0.6889, 0.8592], ["Te", "2a", 0, 0.8476, 0.1007], ["Te", "2a", 0, 0.906, 0.6362]], "relaxed_in": "r²SCAN+rVV10", "starting_structure": "a guess, made by putting other elements into another crystal's structure, and relaxing or resizing it with learned potentials"}, "values": {"filled_shells": {"Ir 5d": {"electrons_per_atom": 8.1, "centre_eV": -3.17, "lower_mark_eV": -5.5, "upper_mark_eV": -1.2}, "V 3d": {"electrons_per_atom": 3.9, "centre_eV": -1.62, "lower_mark_eV": -4.4, "upper_mark_eV": -0.3}, "Te 5s": {"electrons_per_atom": 1.9, "centre_eV": -11.43, "lower_mark_eV": -12.6, "upper_mark_eV": -7.3}, "Te 5p": {"electrons_per_atom": 4.2, "centre_eV": -3.12, "lower_mark_eV": -5.6, "upper_mark_eV": -0.9}}, "states_at_the_fermi_level_per_eV_per_atom": 0.3, "mean_states_per_eV_per_atom_in_ranges_from_the_fermi_level": {"−1.5 to 0 eV": 0.77, "−0.3 to 0 eV": 0.45, "0 to 0.3 eV": 0.32, "0 to 1.5 eV": 0.42}, "shares_at_the_fermi_level_percent": {"Te 5p": 53, "V 3d": 36, "Ir 5d": 7, "Te 5s": 2, "the rest": 3}, "states_at_the_fermi_level_per_eV_per_atom_of_its_element": {"Ir 5d": 0.12, "V 3d": 0.64, "Te 5s": 0.007, "Te 5p": 0.24}}, "ground_state": {"method": "r²SCAN+rVV10", "program": "our DFT code", "energy_above_hull_meV_per_atom": 49, "magnetic_order": "antiferromagnetic", "kind_of_order_is_decided_in_this_method": false}, "notes_on_the_results": {"notes": ["Within 1.5 eV of the Fermi level the density of states, per eV and atom and averaged over about 0.1 eV, is highest (0.99) at −1.20 eV. Within 1.5 eV of the Fermi level it is lowest (0.12) at +0.65 eV.", "The remaining notes are on the crystal's structure and ground state.", "The magnetic order is undecided, since the lowest states are too close to rank with confidence."]}, "run_times": {"this_property": ["Our DFT code, r²SCAN+rVV10 single point with density of states (48 atoms, 81 k-points, 306-point k-mesh for the density of states, spin-polarised): 55 min on 16 vCPUs (Intel Xeon)."]}}